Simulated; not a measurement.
{"formula": "Ca2Ru7O18", "space_group": "P-1", "property": "orbital make-up of the electronic states", "method": {"name": "r²SCAN, with Löwdin's projections of the states", "program": "our DFT code", "known_error": "In our tests on 61 crystals, our DFT code and VASP agreed within 0.05 eV on a centre and 1 point on a share nine times in ten, but another choice of orbitals often changes a share by 10 to 60% of itself, and typically moves a centre by 0.1 eV, or by 0.3 for an early metal's d and 0.7 for a metal's p."}, "notes": ["Our DFT code projects the states on free atoms' orbitals, made orthogonal by Löwdin's method, and our own script averages over energy, so counts and shares are approximate.", "A shell's centre is the mean energy of the middle 80% of its filled states, over all its element's atoms, and its marks are the means around their 10% and 90% points. Its count includes its share of the bonds, so a formally empty shell has one too.", "What a shell has below the lowest energy that is counted, as in the 2s bands of N, O and F, is left out, so its count can be short.", "Energies are from the valence-band top, and states are counted down to −12 eV. A shell may have gaps between its marks, so its centre is a mean and needn't be a level. Weight in a distant band can pull a mark far out, and the centre too.", "The shares of the highest filled and the lowest empty state are means over any states that are degenerate with them. Those within 0.3 eV can differ, since a flatter band nearby can outweigh that state.", "The rest of the states lies in shells that aren't named, such as most elements' outer s, or in no orbital, as between the atoms. Most metals' empty p shells aren't projected on, so their neighbours' counts and shares take in part of that weight.", "The empty d shell of Ca is projected on for the shares, and not for the counts.", "The d shell of Ca is wide enough to take in part of the neighbours' states, so its weight in the filled states can be too high.", "The remaining notes are on the crystal's structure and ground state.", "r²SCAN can choose the wrong magnetic order, or give one to a crystal that really has none."], "caution": "The crystal's structure or ground state is in some doubt; see the notes after the results.", "structure": {"cell": {"a": 6.553, "b": 6.988, "c": 7.615, "alpha": 92.17, "beta": 95.2, "gamma": 116.11}, "sites": [["Ca", "2i", 0.3226, 0.6753, 0.0679], ["Ru", "1a", 0, 0, 0], ["Ru", "2i", 0.1629, 0.3786, 0.6946], ["Ru", "2i", 0.2111, 0.8834, 0.689], ["Ru", "2i", 0.3837, 0.2826, 0.381], ["O", "2i", 0.0472, 0.2706, 0.9132], ["O", "2i", 0.0884, 0.1298, 0.2467], ["O", "2i", 0.0963, 0.7589, 0.4584], ["O", "2i", 0.1087, 0.6101, 0.7875], ["O", "2i", 0.2742, 0.1658, 0.6024], ["O", "2i", 0.2982, 0.0256, 0.9271], ["O", "2i", 0.319, 0.5164, 0.4814], ["O", "2i", 0.4841, 0.5402, 0.8131], ["O", "2i", 0.4889, 0.0822, 0.3194]], "relaxed_in": "r²SCAN", "starting_structure": "a guess, made by putting other elements into another crystal's structure, and relaxing or resizing it with learned potentials"}, "values": {"filled_shells": {"Ru 4d": {"electrons_per_atom": 5.7, "centre_eV": -4.14, "lower_mark_eV": -7.6, "upper_mark_eV": -0.6}, "O 2p": {"electrons_per_atom": 4.8, "centre_eV": -4.33, "lower_mark_eV": -7.3, "upper_mark_eV": -1.7}}, "shares_within_0.3_eV_of_the_valence_band_top_percent": {"Ru 4d": 67, "O 2p": 29, "Ca 3d": 1, "the rest": 3}, "shares_within_0.3_eV_of_the_conduction_band_bottom_percent": {"Ru 4d": 65, "O 2p": 31, "Ca 3d": 1, "the rest": 3}, "shares_of_the_highest_filled_state_percent": {"Ru 4d": 68, "O 2p": 28, "Ca 3d": 1, "the rest": 3}, "shares_of_the_lowest_empty_state_percent": {"Ru 4d": 67, "O 2p": 30, "Ca 3d": 1, "the rest": 3}}, "ground_state": {"method": "r²SCAN", "program": "our DFT code", "energy_above_hull_meV_per_atom": 48, "magnetic_order": "antiferromagnetic"}, "notes_on_the_results": {"notes": ["The remaining notes are on the crystal's structure and ground state.", "Against the structure on which the magnetic orders were first compared, the lowest one's relaxation strains the crystal by up to 1.5% and shifts atoms by up to 0.12 Å.", "Without a U, the gap in r²SCAN of a compound with moments on an open d shell can be several times too narrow.", "The ground state leaves out spin–orbit coupling, which is strong on Ru, and can change or remove the moments, and with them the order and any gap."]}, "run_times": {"this_property": ["Our DFT code, r²SCAN single point with density of states, 2 runs (54 atoms, 80 k-points, 336-point k-mesh for the density of states, spin-polarised): 11 min each on 16 vCPUs (AMD EPYC).", "Of these, the runs added for the analysis of the shells (methods run: r²SCAN) used 2.9 vCPU-hours.", "Of these, the runs added for the analysis of the band edges (methods run: r²SCAN) used 3.0 vCPU-hours.", "A calculation may also rest on runs that weren't added for it."]}}